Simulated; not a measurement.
{"material": "amorphous Ge₁₃Ga₈Te₄₁.₁Se₃₇.₉", "family": "chalcogenide glasses", "design": {"Ge": 13, "As": 0, "Sb": 0, "Si": 0, "Ga": 8, "chalcogens": {"Te": 52, "Se": 48}}, "nominal_atomic_percent": {"Ge": 13, "Ga": 8, "Te": 41.08, "Se": 37.92}, "method": "One small cell of this glass, which a learned potential quenched from the melt. r²SCAN-D3 in the DFT code relaxed the atoms without spin, in a cell whose volume the potential had set, and HSE06 was run on the result. A gap lies between a cell's highest filled and lowest empty levels at Γ. The gap without tail states leaves about four orbitals per hundred atoms out of each band. The formation energy is from the elements' crystals, with no correction. The quench is many orders of magnitude faster than any real melt's, and the glass has no hydrogen or pores, so a deposited film may be denser or lighter. This composition may crystallise or unmix when it is really melted. In tests r²SCAN-D3 lowered the potential's resting cells by 20 to 75 meV/atom, so the potential's structures are approximate.", "check_against_measurements": "None of these values has been checked against measurements.", "atoms_in_the_cell": {"Ga": 6, "Ge": 10, "Se": 30, "Te": 32}, "shows_crystalline_order": false, "formation_energy_ev_per_atom": -0.115, "r2scan_gap_ev": 0.418, "r2scan_gap_without_tail_states_ev": 1.149, "hse06_gap_ev": 0.658, "hse06_gap_without_tail_states_ev": 1.549, "relaxation": {"converged": true, "steps": 12, "energy_change_ev": -2.311, "largest_force_left_ev_per_angstrom": 0.039}, "structure_from_the_learned_potential": {"cubic_cell_side_angstrom": 13.728, "positions_angstrom": {"Ga": [[9.687, 11.466, 3.543], [2.667, 5.271, 0.621], [8.634, 5.817, 1.513], [13.339, 10.439, 9.949], [9.823, 3.156, 12.811], [6.979, 5.926, 12.166]], "Ge": [[2.719, 4.769, 6.157], [4.116, 6.599, 4.158], [9.389, 13.536, 0.507], [9.468, 1.529, 3.633], [5.088, 3.074, 8.229], [10.836, 3.475, 7.246], [2.585, 1.638, 13.448], [9.782, 7.842, 3.608], [13.564, 2.784, 12.955], [7.82, 3.491, 9.454]], "Se": [[9.227, 8.136, 1.33], [9.275, 2.002, 8.293], [1.736, 2.667, 11.481], [4.935, 5.794, 10.9], [6.559, 5.206, 0.623], [2.975, 7.138, 6.218], [11.716, 2.228, 11.637], [10.998, 0.87, 1.911], [10.475, 4.407, 0.984], [0.673, 4.516, 4.942], [8.135, 1.45, 13.078], [1.605, 9.327, 9.113], [12.934, 2.557, 7.891], [0.519, 1.098, 0.791], [3.93, 3.224, 0.847], [6.644, 4.846, 7.886], [5.972, 2.231, 10.275], [8.968, 4.836, 11.092], [2.792, 3.683, 8.277], [8.074, 11.999, 1.79], [13.215, 9.474, 12.172], [9.09, 9.616, 4.965], [6.133, 7.86, 4.163], [4.465, 4.273, 4.603], [11.45, 10.1, 8.498], [5.489, 1.479, 6.498], [2.805, 7.106, 2.287], [3.889, 13.415, 13.068], [5.889, 9.464, 8.484], [13.403, 12.852, 10.119]], "Te": [[13.113, 8.816, 1.896], [7.066, 2.281, 2.94], [0.016, 5.036, 0.517], [8.386, 5.609, 4.237], [13.282, 12.621, 6.06], [3.324, 10.641, 10.441], [12.076, 11.336, 2.347], [6.943, 11.429, 7.188], [12.887, 9.863, 6.407], [3.37, 7.023, 12.442], [11.608, 7.559, 11.672], [9.19, 11.89, 10.414], [1.804, 12.348, 2.827], [10.612, 6.018, 7.818], [1.268, 13.156, 8.18], [13.541, 5.824, 10.7], [12.297, 7.232, 3.968], [7.959, 8.128, 9.087], [8.153, 8.385, 11.931], [5.973, 9.904, 12.743], [0.182, 2.068, 5.549], [6.712, 12.305, 11.595], [3.113, 0.783, 3.901], [10.672, 3.715, 4.568], [9.505, 13.368, 5.387], [13.303, 6.492, 8.032], [2.118, 11.528, 12.817], [5.171, 10.208, 3.529], [2.66, 10.376, 4.631], [10.804, 12.046, 12.639], [5.67, 13.634, 3.041], [4.767, 13.07, 7.693]]}}, "structure_relaxed_by_dft": {"cubic_cell_side_angstrom": 13.728, "positions_angstrom": {"Ga": [[9.824, 11.59, 3.725], [2.709, 5.231, 0.514], [8.463, 5.955, 1.53], [13.296, 10.496, 9.843], [9.674, 3.151, 12.977], [6.644, 5.976, 12.235]], "Ge": [[2.674, 4.53, 5.959], [4.112, 6.436, 4.133], [9.497, 13.619, 0.591], [9.368, 1.543, 3.767], [5.013, 2.943, 8.081], [10.586, 3.59, 7.302], [2.554, 1.681, 13.292], [9.815, 7.896, 3.732], [13.473, 2.684, 12.865], [7.546, 3.584, 9.527]], "Se": [[9.076, 8.288, 1.534], [9.103, 2.139, 8.469], [1.528, 2.442, 11.283], [4.757, 6.138, 10.802], [6.268, 5.584, 0.801], [2.923, 6.871, 6.195], [11.5, 2.247, 11.705], [10.964, 1.102, 2.035], [10.345, 4.68, 0.906], [0.685, 4.238, 4.634], [8.055, 1.392, 13.156], [1.527, 9.551, 8.629], [12.59, 2.351, 7.692], [0.566, 1.064, 0.729], [4.073, 3.245, 0.441], [6.43, 4.887, 7.892], [5.757, 2.21, 10.242], [8.627, 4.805, 11.258], [2.682, 3.499, 8.082], [8.227, 12.05, 1.924], [13.15, 9.586, 12.039], [9.208, 9.7, 5.118], [6.014, 7.856, 4.194], [4.592, 4.107, 4.603], [11.542, 9.909, 8.266], [5.362, 1.217, 6.457], [2.433, 6.631, 2.524], [4.047, 13.535, 13.058], [6.206, 9.341, 8.151], [13.333, 12.87, 10.206]], "Te": [[12.86, 9.11, 1.922], [7.047, 2.225, 2.926], [0.061, 5.016, 0.238], [8.296, 5.721, 4.371], [0.266, 12.454, 6.096], [3.516, 10.533, 10.21], [12.368, 11.587, 2.997], [7.221, 11.605, 7.426], [13.432, 9.676, 6.578], [3.373, 7.246, 12.616], [11.764, 7.508, 11.597], [9.464, 11.971, 10.68], [2.429, 12.006, 2.677], [10.723, 6.157, 7.818], [1.326, 13.471, 8.451], [13.683, 5.785, 10.771], [12.357, 7.241, 3.844], [8.142, 8.195, 9.228], [7.961, 8.398, 12.08], [5.624, 9.885, 12.427], [13.418, 2.01, 5.327], [6.992, 12.34, 11.71], [3.178, 0.752, 3.462], [10.483, 3.849, 4.601], [9.713, 13.486, 5.571], [13.425, 6.269, 7.932], [2.545, 11.534, 12.612], [4.862, 9.945, 3.016], [2.921, 10.552, 4.99], [11.016, 11.966, 13.008], [5.865, 13.421, 3.082], [4.86, 13.005, 8.051]]}}, "run_times": ["a learned potential's quench at 0.5 K/ps in LAMMPS, 4 melts to a run, 4 runs (399 to 401 atoms): 4,072 to 4,261 s each on 4 vCPUs (Intel Xeon).", "a learned potential's quench of 6 small cells in LAMMPS (78 atoms): 204 s on 4 vCPUs (AMD EPYC).", "r²SCAN-D3 relaxation, 6 runs (77 to 81 atoms): 191 to 963 s each on 16 vCPUs (AMD EPYC, Intel Xeon).", "r²SCAN-D3 single point, 6 runs (77 to 81 atoms): 12 to 38 s each on 16 vCPUs (AMD EPYC, Intel Xeon).", "HSE06 single point, 6 runs (77 to 81 atoms): 38 to 59 s each on 16 vCPUs (AMD EPYC, Intel Xeon)."]}